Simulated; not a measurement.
{"property": "how strain changes a point defect's energies", "host": "hexagonal La2O3", "formula": "La2O3", "defect": "Al on a site of La paired with an interstitial H", "symbol": "Al_La–H_i", "method": "Plane-wave PAW DFT, in a supercell of 120 sites with one k-point away from Γ, Gaussian smearing of 0.01 eV and no symmetry, at 0 K and without vibrations, dispersion or spin–orbit coupling. Each charge starts from its own lowest site, structure and spin, which a search of many sites, rebonded shapes and random moves had found in r²SCAN and HSE06, without strain and with an older build. HSE06 relaxed the atoms to 0.005 eV/Å without strain, and to 0.01 at each strain of the series. DD-r²SCAN and r²SCAN each moved the atoms again, without strain. Each method has its own lattice and elastic constants, and its cutoff's middle is 510 eV in HSE06, 570 eV in DD-r²SCAN and 570 eV in r²SCAN. DD-r²SCAN is a dielectric-dependent global hybrid on r²SCAN, whose 22.5% of exact exchange is the inverse of r²SCAN's optical permittivity. Each relaxed cell was searched for lower electronic states. A strained one starts from the unstrained structure and magnetic order, so another form may come lower under strain. Dipoles come from the stress less the perfect supercell's, averaged over the defect's own symmetry. Charged formation energies have Kumagai and Oba's correction, with r²SCAN's static permittivity and its slope in the strain. Their dipoles take the band edge's own slope, in place of the program's estimated offset.", "known_error": "Against measurements, and as a share of their mean size, HSE06 missed the volumes of 12 dopants in Si, Ge, GaAs and diamond by 20% on average, the pressure shifts of 16 levels in Si, Ge, GaAs and InP by 19%, and the traceless dipoles of 6 defects in Si and diamond by 26%, with every clear sign right. Most of those levels' shifts are largely the band's own. No other host was checked, and so no oxide or nitride.", "definitions": "Strain and stress are positive in tension. The conventional cell's a lies along x and its b in the plane of x and y, and tensors are listed as xx, yy, zz, yz, xz and xy. The elastic dipole is minus the formation energy's slope in the strain, with the atoms' chemical potentials fixed. The relaxation volume is that energy's slope in the pressure, where 1 Å³ is 6.24 meV/GPa. It's the crystal's change of volume at a fixed number of sites. An atom's listed neighbours are only its nearest, and may leave out bonds that are over about a tenth longer. A charged defect's values depend on where its electrons go, and have the Fermi level tied to the valence band's top unless they name the conduction band. Where a strain splits either edge, dipoles and slopes take its mean, while the series takes the highest valence state and the lowest conduction one. In this host two valleys of the valence band's top are nearly level, so its slope is a blend of theirs. Under biaxial strain the crystal is a film on the named plane with a free face, and under uniaxial stress a bar along the named direction with free sides, both by linear elasticity. Slopes are for the printed orientation under each equivalent plane or direction. The series takes at each sign the one that lowers the energy most, as if the defect could turn. Each charge is oriented and turned by itself, so the difference of two charges' printed slopes needn't be a level's. The values hold only for the printed form and its copies under the host's symmetry. Any form on an unlike site or along an unlike bond wasn't strained, though it can lie close in energy and have slopes of the other sign.", "notes": [], "host_crystal": {"space_group": "P-3m1", "a_b_c_Å": {"HSE06": [3.919, 3.919, 6.139], "DD-r²SCAN": [3.923, 3.923, 6.111], "r²SCAN": [3.935, 3.935, 6.127]}, "volume_per_atom_Å3": {"HSE06": 16.33, "DD-r²SCAN": 16.29, "r²SCAN": 16.43}, "bulk_modulus_GPa": {"HSE06": 117, "DD-r²SCAN": 121, "r²SCAN": 116}, "elastic_constants_in_HSE06_GPa": {"C11": 215, "C12": 127, "C13": 83, "C14": 35, "C24": -35, "C33": 138, "C44": 63, "C56": 35, "C66": 44}, "band_gap_eV": {"HSE06": 5.28, "DD-r²SCAN": 6.05, "r²SCAN": 4.23}, "gap_under_pressure_meV_per_GPa": {"HSE06": 5.2, "DD-r²SCAN": 3.0, "r²SCAN": 1.8}, "dipole_to_add_per_unit_charge_for_the_conduction_band_in_HSE06_eV": [3.6, 3.6, -1.3, 0.0, 0.0, 0.0]}, "states": [{"charge": 1, "net_spin_μB": 0, "structure_in_HSE06": {"point_group_within_0.1_Å": "1", "in_words": "One Al has 4 O at 1.79 to 1.80 Å, and lies 0.87 Å from a site of La, which in the perfect crystal has 7 neighbours at a mean 2.53 Å. One H lies between the sites, with 1 O at 0.97 Å. The host's other largest moves are O by 0.54 Å, O by 0.51 Å, O by 0.48 Å and O by 0.36 Å.", "nearest_atoms_Å": ["Al -0.03 -0.87 -0.88", "H 0.03 0.87 0.89", "O -0.03 1.55 1.57", "O -0.02 -2.64 -0.64", "O -0.02 -0.85 -2.68", "O -1.53 0.07 -0.58", "O 1.45 0.08 -0.54", "O 2.25 -2.13 1.63"]}, "Bader_charges_and_volumes_in_HSE06": "Al +2.54 e and 3.8 Å³; H +0.56 e and 2.1 Å³; the perfect host's La +2.13 e and 18.6 Å³; the perfect host's O -1.42 e and 14.8 Å³", "elastic_dipole_eV": {"HSE06": [-6.6, -8.9, 4.0, -2.0, 0.2, 0.2], "DD-r²SCAN": [-8.1, -10.3, 3.2, -2.0, 0.0, 0.0], "r²SCAN": [-8.1, -10.2, 3.7, -1.9, 0.0, 0.0]}, "relaxation_volume_Å3": {"HSE06": -0.7, "DD-r²SCAN": -1.7, "r²SCAN": -1.4}, "relaxation_volume_with_the_Fermi_level_at_the_conduction_band_Å3": {"HSE06": 0.1, "DD-r²SCAN": -1.2, "r²SCAN": -1.1}, "slopes_of_the_formation_energy": {"meV_per_%_of_biaxial_strain": {"(0 0 1)": {"HSE06": 203, "DD-r²SCAN": 225, "r²SCAN": 230}}, "meV_per_%_of_strain_under_uniaxial_stress": {"[1 0 0]": {"HSE06": -3, "DD-r²SCAN": 9, "r²SCAN": 12}, "[1 1 0]": {"HSE06": 52, "DD-r²SCAN": 61, "r²SCAN": 60}, "[0 1 0]": {"HSE06": 55, "DD-r²SCAN": 61, "r²SCAN": 60}}}}, {"charge": -1, "net_spin_μB": 0, "structure_in_HSE06": {"point_group_within_0.1_Å": "m", "in_words": "One Al has 4 O at 1.78 to 1.81 Å, and lies 0.88 Å from a site of La, which in the perfect crystal has 7 neighbours at a mean 2.53 Å. One H lies between the sites, with 3 La at 2.50 to 2.53 Å, 7 O at 2.51 to 2.88 Å and 3 La at 2.77 to 2.85 Å. The host's other largest moves are O by 0.54 Å, O by 0.48 Å, O by 0.47 Å and O by 0.37 Å.", "nearest_atoms_Å": ["Al -1.86 -1.07 0.27", "H 1.86 1.07 -0.27", "O -1.85 -2.84 0.50", "O -3.39 -0.17 0.50", "O -0.33 -0.19 0.54", "O -1.81 -1.03 -1.54", "La 1.96 -1.04 1.08", "La 0.09 2.22 1.08", "O 2.05 -1.19 -1.35", "O 0.00 2.37 -1.36", "La 0.24 0.13 -1.97", "O 2.04 3.52 0.54", "O 4.07 -0.03 0.55", "O 4.08 2.33 -1.29", "La 3.96 2.26 1.10", "La 3.98 0.05 -1.87", "La 2.06 3.40 -1.88", "O 1.96 1.11 2.62", "O -1.81 1.56 2.73"]}, "Bader_charges_and_volumes_in_HSE06": "Al +2.54 e and 3.9 Å³; H -0.61 e and 7.7 Å³", "elastic_dipole_eV": {"HSE06": [-5.4, -4.4, 3.0, 0.4, 0.7, -0.9], "DD-r²SCAN": [-7.4, -6.3, 1.4, 0.4, 0.7, -0.9], "r²SCAN": [-6.4, -5.4, 0.8, 0.4, 0.6, -0.9]}, "relaxation_volume_Å3": {"HSE06": -0.1, "DD-r²SCAN": -2.1, "r²SCAN": -2.3}, "relaxation_volume_with_the_Fermi_level_at_the_conduction_band_Å3": {"HSE06": -0.9, "DD-r²SCAN": -2.6, "r²SCAN": -2.6}, "slopes_of_the_formation_energy": {"meV_per_%_of_biaxial_strain": {"(0 0 1)": {"HSE06": 135, "DD-r²SCAN": 154, "r²SCAN": 128}}, "meV_per_%_of_strain_under_uniaxial_stress": {"[1 0 0], [1 1 0]": {"HSE06": 35, "DD-r²SCAN": 42, "r²SCAN": 36}, "[0 1 0]": {"HSE06": -2, "DD-r²SCAN": 6, "r²SCAN": 2}}}}], "levels": [{"transition": "(+1/-1)", "above_the_valence_band_eV": {"HSE06": 3.6, "DD-r²SCAN": 4.03, "r²SCAN": 2.82}, "growth_of_its_distance_from_the_valence_band_meV_per_GPa": {"HSE06": 2, "DD-r²SCAN": -1, "r²SCAN": -3}, "growth_of_its_distance_from_the_conduction_band_meV_per_GPa": {"HSE06": 3, "DD-r²SCAN": 4, "r²SCAN": 5}}], "agreement_of_the_methods": "Each of the defect's volumes and slopes has 3 methods. Of the 11 that aren't close to zero, they differ on the sign of 2 (the volume of the charge +1 at the conduction band and the uniaxial slope for the charge +1 on [1 0 0]), and their range is a median 28% of the largest size. They differ on the order of the charges' volumes.", "series_in_HSE06": {"hydrostatic_pressure": {"volume_change_%": [-1.5, 0.0, 1.5], "pressure_GPa": [1.81, 0.0, -1.7], "band_gap_eV": [5.284, 5.28, 5.272], "charge_+1": {"change_in_formation_energy_meV": [-12, 0, -4], "the_same_at_the_conduction_band_meV": [-8, 0, -11], "mean_distance_from_Al_to_its_4_nearest_O_Å": [1.789, 1.792, 1.794], "mean_distance_from_H_to_its_1_nearest_O_Å": [0.968, 0.968, 0.968]}, "charge_-1": {"change_in_formation_energy_meV": [-17, 0, -12], "mean_distance_from_Al_to_its_4_nearest_O_Å": [1.79, 1.791, 1.793], "mean_distance_from_H_to_its_4_nearest_La_Å": [2.572, 2.578, 2.585]}, "(+1/-1)_above_the_valence_band_eV": [3.599, 3.602, 3.598]}, "biaxial_strain_on_(0 0 1)": {"strain_%": [-2.0, -1.0, 0.0, 1.0, 2.0], "stress_GPa": [-5.24, -2.52, 0.0, 2.3, 4.39], "volume_change_per_unit_strain": 0.79, "band_gap_eV": [5.377, 5.353, 5.28, 5.163, 5.05], "rise_of_the_valence_top_beyond_its_mean_slope_meV": [62, 15, 0, 29, 56], "charge_+1": {"change_in_formation_energy_meV": [-439, -212, 0, 207, 361], "the_same_at_the_conduction_band_meV": [-341, -138, 0, 91, 131], "mean_distance_from_Al_to_its_4_nearest_O_Å": [1.779, 1.786, 1.792, 1.797, 1.802], "mean_distance_from_H_to_its_1_nearest_O_Å": [0.975, 0.97, 0.968, 0.968, 0.969]}, "charge_-1": {"change_in_formation_energy_meV": [-391, -165, 0, 89, 143], "mean_distance_from_Al_to_its_4_nearest_O_Å": [1.778, 1.785, 1.791, 1.797, 1.801], "mean_distance_from_H_to_its_4_nearest_La_Å": [2.556, 2.567, 2.578, 2.589, 2.603]}, "(+1/-1)_above_the_valence_band_eV": [3.626, 3.625, 3.602, 3.543, 3.493]}, "uniaxial_stress_along_[1 0 0]_unless_another_is_named": {"strain_%": [-1.0, 0.0, 1.0], "stress_GPa": [-0.83, 0.0, 0.81], "volume_change_per_unit_strain": 0.13, "band_gap_eV": [5.257, 5.28, 5.249], "rise_of_the_valence_top_beyond_its_mean_slope_meV": [35, 0, 14], "charge_+1": {"direction": ["[0 1 0]", null, "[1 0 0]"], "change_in_formation_energy_meV": [-23, 0, 8], "the_same_at_the_conduction_band_meV": [-45, 0, -22], "mean_distance_from_Al_to_its_4_nearest_O_Å": [1.79, 1.792, 1.792], "mean_distance_from_H_to_its_1_nearest_O_Å": [0.971, 0.968, 0.968]}, "charge_-1": {"direction": ["[1 0 0]", null, "[0 1 0]"], "change_in_formation_energy_meV": [-75, 0, -22], "mean_distance_from_Al_to_its_4_nearest_O_Å": [1.79, 1.791, 1.792], "mean_distance_from_H_to_its_4_nearest_La_Å": [2.57, 2.578, 2.569]}, "(+1/-1)_above_the_valence_band_eV": [3.576, 3.602, 3.587]}}, "run_times": ["HSE06 relaxation and search for lower states of the perfect supercell, in the DFT code (120 atoms): 48 s on one H200.", "HSE06 relaxation and search for lower states, in the DFT code, 2 runs (121 atoms): 988 to 991 s each on 16 vCPUs (Intel Xeon).", "HSE06 relaxations and searches for lower states under strain of the perfect supercell, in the DFT code, 4 runs (120 atoms): 47 to 87 s each on one H200.", "HSE06 relaxations and searches for lower states under strain, in the DFT code, 2 runs (121 atoms): 5,665 to 9,109 s each on 16 vCPUs (AMD EPYC, Intel Xeon).", "DD-r²SCAN relaxation and search for lower states of the perfect supercell, in the DFT code (120 atoms): 39 s on one H200.", "DD-r²SCAN relaxation and search for lower states, in the DFT code, 2 runs (121 atoms): 46 to 47 s each on one H100.", "r²SCAN relaxation and search for lower states of the perfect supercell, in the DFT code (120 atoms): 177 s on 8 vCPUs (AMD EPYC).", "r²SCAN relaxation and search for lower states, in the DFT code, 2 runs (121 atoms): 179 to 347 s each on 8 vCPUs (AMD EPYC, Intel Xeon)."]}